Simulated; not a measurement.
{"formula": "K2EuNb6F18", "space_group": "R-3", "property": "orbital make-up of the electronic states", "method": {"name": "r²SCAN, with Löwdin's projections of the states", "program": "our DFT code", "known_error": "In our tests on 61 crystals, our DFT code and VASP agreed within 0.05 eV on a centre and 1 point on a share nine times in ten, but another choice of orbitals often changes a share by 10 to 60% of itself, and typically moves a centre by 0.1 eV, or by 0.3 for an early metal's d and 0.7 for a metal's p."}, "notes": ["Our DFT code projects the states on free atoms' orbitals, made orthogonal by Löwdin's method, and our own script averages over energy, so counts and shares are approximate.", "A shell's centre is the mean energy of the middle 80% of its filled states, over all its element's atoms, and its marks are the means around their 10% and 90% points. Its count includes its share of the bonds, so a formally empty shell has one too.", "What a shell has below the lowest energy that is counted, as in the 2s bands of N, O and F, is left out, so its count can be short.", "Energies are from the valence-band top, and states are counted down to −12 eV, or −17 for K 3p. A shell may have gaps between its marks, so its centre is a mean and needn't be a level. Weight in a distant band can pull a mark far out, and the centre too.", "The shares of the highest filled and the lowest empty state are means over any states that are degenerate with them. Those within 0.3 eV can differ, since a flatter band nearby can outweigh that state.", "The rest of the states lies in shells that aren't named, such as most elements' outer s, or in no orbital, as between the atoms. Most metals' empty p shells aren't projected on, so their neighbours' counts and shares take in part of that weight.", "The d shell of Eu is wide enough to take in part of the neighbours' states, so its weight in the filled states can be too high.", "These states are calculated without spin–orbit coupling, which would split Eu 4f.", "The remaining notes are on the crystal's structure and ground state.", "r²SCAN can make the volume of a compound of divalent Eu 5% too small.", "r²SCAN puts europium's filled 4f states too high, so the real gap may be much wider than r²SCAN's.", "r²SCAN can choose the wrong magnetic order, or give one to a crystal that really has none."], "caution": "The crystal's structure or ground state is in some doubt; see the notes after the results.", "structure": {"cell": {"a": 7.884, "c": 22.586}, "sites": [["K", "6c", 0, 0, 0.2778], ["Eu", "3a", 0, 0, 0], ["Nb", "18f", 0.041, 0.2189, 0.5496], ["F", "18f", 0.0453, 0.268, 0.9389], ["F", "18f", 0.0602, 0.2398, 0.1685], ["F", "18f", 0.0429, 0.2319, 0.3914]], "relaxed_in": "r²SCAN", "starting_structure": "a guess, made by putting other elements into another crystal's structure, and relaxing or resizing it with learned potentials"}, "values": {"filled_shells": {"K 3p": {"electrons_per_atom": 6.0, "centre_eV": -15.66, "lower_mark_eV": -15.7, "upper_mark_eV": -15.6}, "Eu 5d": {"electrons_per_atom": 0.6, "centre_eV": -7.65, "lower_mark_eV": -9.0, "upper_mark_eV": -6.2}, "Eu 4f": {"electrons_per_atom": 6.9, "centre_eV": -0.17, "lower_mark_eV": -0.3, "upper_mark_eV": 0.0}, "Nb 4d": {"electrons_per_atom": 3.2, "centre_eV": -4.79, "lower_mark_eV": -9.4, "upper_mark_eV": -2.2}, "F 2p": {"electrons_per_atom": 5.6, "centre_eV": -8.06, "lower_mark_eV": -9.4, "upper_mark_eV": -6.7}}, "shares_within_0.3_eV_of_the_valence_band_top_percent": {"Eu 4f": 97, "Nb 4d": 2, "F 2p": 1}, "shares_within_0.3_eV_of_the_conduction_band_bottom_percent": {"Nb 4d": 87, "F 2p": 10, "Eu 4f": 1, "the rest": 2}, "shares_of_the_highest_filled_state_percent": {"Eu 4f": 93, "Nb 4d": 5, "F 2p": 2, "the rest": 1}, "shares_of_the_lowest_empty_state_percent": {"Nb 4d": 87, "F 2p": 10, "the rest": 3}, "other_spins_edge_below_the_valence_band_top_eV": 1.5, "other_spins_edge_above_the_conduction_band_bottom_eV": 0.06, "top_and_bottom_have_opposite_spins": false}, "ground_state": {"method": "r²SCAN", "program": "our DFT code", "energy_above_hull_meV_per_atom": 3, "magnetic_order": "ferromagnetic", "kind_of_order_is_decided_in_this_method": false}, "notes_on_the_results": {"notes": ["The highest energy at which K 3p holds most of the states is −15.63 eV, and the next band begins 5.85 eV above that.", "The remaining notes are on the crystal's structure and ground state.", "The magnetic order is undecided, since the lowest states are too close to rank with confidence. The spins lie 7.9 Å or more apart and hardly couple, so they would be paramagnetic at all but the lowest temperatures."]}, "run_times": {"this_property": ["Our DFT code, r²SCAN single point with density of states (27 atoms, 6×6×6 k-mesh, 9×9×9 k-mesh for the density of states, spin-polarised): 19 min on 16 vCPUs (Intel Xeon)."]}}